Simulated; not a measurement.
{"series": "The size of Ti on a site of Ge in crystals with a gap, at the charge -1", "what_changes": "the host", "about": "These values are gathered from the members' own records, and the series may have further members that aren't given here. A pair of members is compared in the methods that have both. The methods disagree on it if two put it in opposite orders, each by more than any stated margin, and it's otherwise too close to tell if one is within that margin. Signs are counted likewise. A percentage is null where the mean size is within the margin. Agreement between methods doesn't show that they're right.", "quantities": [{"quantity": "the relaxation volume with the Fermi level tied to the valence band's edge, in Å³", "methods_and_checks": ["Plane-wave PAW DFT, from supercells' stresses, with each method on its own lattice. Against measurements, and as a share of their mean size, HSE06 missed the volumes of 12 dopants in Si, Ge, GaAs and diamond by 20% on average, the pressure shifts of 16 levels in Si, Ge, GaAs and InP by 19%, and the traceless dipoles of 6 defects in Si and diamond by 26%, with every clear sign right. Most of those levels' shifts are largely the band's own. No other host was checked, and so no oxide or nitride."], "members": [{"member": "germanium", "note": "This volume may depend on the supercell."}, {"member": "rutile GeO2", "HSE06": 6.0, "DD-r²SCAN": 6.2, "r²SCAN": 6.3}]}]}